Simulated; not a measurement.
{"property": "the segregation of a surface solute to a step, and its effect on the step's energy", "crystal": "hcp Ru", "terrace": "(0001)", "step": "the B step (close-packed, with a triangular microfacet)", "guest": "Ag", "series": ["Solutes at the B step (close-packed, with a triangular microfacet) on Ru(0001), by the guest", "Ag as a solute at steps, by the surface and its step"], "method": "Plane-wave PAW DFT in VASP 6.6.1, in r²SCAN+rVV10, PBEsol and RPBE, with the datasets Ru and Ag (made for PBE), a cutoff of 400 eV and 0.3 eV of first-order Methfessel–Paxton smearing, from which the energies are extrapolated to none. In rVV10, b is 11.95. PBEsol relaxed the atoms, keeping their symmetry, until no force passed 0.017 eV/Å, with rough real-space projectors and 5 k-points in the whole zone. Each method's energy is a single point on that structure, stretched to the method's own bulk lattice, on 9 k-points in PBEsol and as dense a mesh in the others. The runs have no spin. There is no spin–orbit, zero-point or thermal term. No reconstruction was tried, though some real faces and edges have one. The slab is a (01-19) vicinal face of 138 atoms, about 5 layers thick with its lowest 69 atoms held, whose terraces are 10.5 Å wide on average, between A and B steps in turn. It has one guest in each 8.1 Å along the steps. All sites share that cell and k-mesh, and the single points have a dipole correction.", "definitions": "The guest took the place of one Ru atom in the top layer: in the terrace's middle, in the step's edge, or in its foot, which is the lower terrace's first bare row. It was also added against the step, where the next row would begin, and in each sort of hollow in the terrace's middle. Those slabs have one more Ru atom, which is counted at the bulk metal's energy, as if it came from a kink. Deeper sites, kinks and pairs of guests weren't tried, and any of them may lie lower. The binding is the lowest energy in the terrace's middle less the lowest at the step, so a positive one means that the guest gathers at steps. The ratio of occupancies is the Boltzmann factor of that alone, for dilute guests in equilibrium. The change in the step's energy is for moving one guest from the terraces to each 8.1 Å of step. Distances are PBEsol's, with the edge and the terrace's plane taken at the unrelaxed sites, and neighbours' coordinates are along the step, across it towards the lower terrace, and up from the terrace. A change in the work function is from the clean slab's, is converged only to about 0.04 eV, and is left out where a run's density hadn't settled enough for that.", "known_errors": "This method missed our check against 30 observations of whether a guest gathers at steps, which asked it to beat always guessing steps. The sign of r²SCAN+rVV10's binding was right in 27 of the 29 that it was run on, and PBEsol's and RPBE's in 28 of 30, exactly as many as by that guess. Every wrong sign was that of a binding within about 0.06 eV of zero, and r²SCAN+rVV10's for Fe in Pt compared unlike magnetic states. The test is weak: only two of the observed guests stay on terraces, several were seen as rows and not as single atoms, and it doesn't test the binding's size. Those counts are for our usual k-mesh. On a denser one, r²SCAN+rVV10's binding of S on Cu(100) goes from just under zero to 0.02 eV, which makes that sign wrong too. The cell's size is the largest numerical error that we found. In PBEsol tests of guests on Cu, Mo and Ru, terraces about 1.5 times as wide moved the binding by 0.01 to 0.12 eV, which is 5 to 40% of those over 0.1 eV. From five to seven layers, that of Cu in Mo ranged from 0.30 to 0.35 eV. From five to eight, that of In in Cu fell from 0.13 to 0.09 eV, though on a denser k-mesh only from 0.11 to 0.10. Denser meshes moved four guests' bindings by at most 0.02 eV (17%), but that of S on a thinner slab of Cu(100) from 0.03 to 0.06 eV. For 40 guests on Cu and Ag that we chose for their sensitivity to the mesh, one 1.4 times as dense each way as our usual one moved the bindings by a median of 0.03 eV and by at most 0.05 eV, and those over 0.1 eV by 4 to 30%. On Al, a mesh 1.7 times as dense each way as our usual one moved them by up to 0.05 eV, which took that of Ag from 0.25 to 0.20 eV (20%). Relaxing in each method moved those of In and O on Cu, which have no spin, by under 0.01 eV (5%). In r²SCAN+rVV10 it lowered that of Mo in Cu, whose moment differs between methods, by 0.03 eV (19%). Randomly moved starts found no lower site in four cases.", "binding_to_the_step_eV": {"r²SCAN+rVV10": 0.27, "PBEsol": 0.31, "RPBE": 0.28}, "agreement": "The methods agree on its sign, and their range is 15% of their mean.", "energies_relative_to_that_in_the_terrace_eV": {"in the edge": {"r²SCAN+rVV10": -0.27, "PBEsol": -0.31, "RPBE": -0.31}, "in the foot": {"r²SCAN+rVV10": 1.21, "PBEsol": 1.17, "RPBE": 1.18}, "added against the step": {"r²SCAN+rVV10": -0.27, "PBEsol": -0.3, "RPBE": -0.4}, "added on the terrace": {"r²SCAN+rVV10": 0.18, "PBEsol": 0.18, "RPBE": -0.11}}, "lowest_at_the_step": {"r²SCAN+rVV10": "added against the step, or in the edge, within 0.05 eV", "PBEsol": "in the edge, or added against the step, within 0.05 eV", "RPBE": "added against the step"}, "check_of_the_k_mesh": "On the relaxations' mesh, which is about 1.5 times as coarse each way, PBEsol's binding changes by +6 meV (2%), and its energies relative to the terrace by up to 45 meV. The values' own mesh usually errs by much less.", "log10_of_the_ratio_of_the_best_step_site's_occupancy_to_the_best_terrace_site's": {"25 °C": {"r²SCAN+rVV10": 4.5, "PBEsol": 5.3, "RPBE": 4.8}, "200 °C": {"r²SCAN+rVV10": 2.9, "PBEsol": 3.3, "RPBE": 3.0}, "400 °C": {"r²SCAN+rVV10": 2.0, "PBEsol": 2.3, "RPBE": 2.1}}, "change_in_the_step's_energy_at_this_coverage_meV_per_ang": {"r²SCAN+rVV10": -33, "PBEsol": -39, "RPBE": -35}, "clean_A_and_B_steps_mean_energy_from_thicker_slabs_meV_per_ang": {"r²SCAN+rVV10": 229, "PBEsol": 230, "RPBE": 187}, "sites": [{"site": 1, "place": "in the terrace", "nearest_atoms": "6 Ru of the terrace at 2.78 to 2.79 Å and 3 Ru beneath the surface at 2.88 to 2.89 Å", "above_the_terrace's_plane_ang": 0.3, "energy_relative_to_that_in_the_terrace_eV": {"r²SCAN+rVV10": 0.0, "PBEsol": 0.0, "RPBE": 0.0}, "neighbours_from_the_guest_ang": ["Ru 1.38 2.39 -0.40", "Ru -1.38 2.39 -0.40", "Ru 1.39 -2.39 -0.36", "Ru -1.39 -2.39 -0.36", "Ru 2.76 -0.01 -0.37", "Ru -2.76 -0.01 -0.37", "Ru 0.00 -1.55 -2.43", "Ru 1.33 0.76 -2.45", "Ru -1.33 0.76 -2.45"]}, {"site": 2, "place": "in the edge", "nearest_atoms": "2 Ru of the foot at 2.78 Å, 2 Ru of the edge at 2.79 Å, 1 Ru beneath the surface at 2.81 Å and 2 Ru of the terrace at 2.82 Å", "beyond_the_edge_ang": 0.07, "above_the_edge_ang": 0.18, "energy_relative_to_that_in_the_terrace_eV": {"r²SCAN+rVV10": -0.27, "PBEsol": -0.31, "RPBE": -0.31}, "neighbours_from_the_guest_ang": ["Ru 1.34 0.74 -2.32", "Ru -1.34 0.74 -2.32", "Ru 2.77 -0.18 -0.31", "Ru -2.77 -0.18 -0.31", "Ru 0.00 -1.60 -2.31", "Ru 1.37 -2.45 -0.25", "Ru -1.37 -2.45 -0.25"]}, {"site": 3, "place": "in the foot", "nearest_atoms": "2 Ru of the edge at 2.66 Å, 5 Ru beneath the surface at 2.71 to 2.83 Å, 2 Ru of the terrace at 2.71 Å and 2 Ru of the foot at 2.74 Å", "beyond_the_edge_ang": 0.89, "above_the_edge_ang": -1.97, "energy_relative_to_that_in_the_terrace_eV": {"r²SCAN+rVV10": 1.21, "PBEsol": 1.17, "RPBE": 1.18}, "neighbours_from_the_guest_ang": ["Ru -1.42 -1.09 1.96", "Ru 1.42 -1.09 1.96", "Ru -1.39 2.32 -0.19", "Ru 1.39 2.32 -0.19", "Ru 0.00 1.46 -2.29", "Ru 2.74 -0.09 -0.08", "Ru -2.74 -0.09 -0.08", "Ru -1.35 -0.88 -2.30", "Ru 1.35 -0.88 -2.30", "Ru -1.36 -2.48 -0.14", "Ru 1.36 -2.48 -0.14"]}, {"site": 4, "place": "added against the step", "nearest_atoms": "1 Ru of the foot at 2.73 Å, 2 Ru of the terrace at 2.76 Å and 2 Ru of the edge at 2.83 Å", "beyond_the_edge_ang": 2.37, "above_the_edge_ang": 0.1, "energy_relative_to_that_in_the_terrace_eV": {"r²SCAN+rVV10": -0.27, "PBEsol": -0.3, "RPBE": -0.4}, "neighbours_from_the_guest_ang": ["Ru 0.00 -1.58 -2.22", "Ru 1.37 0.77 -2.27", "Ru -1.37 0.77 -2.27", "Ru 1.36 -2.48 -0.19", "Ru -1.36 -2.48 -0.19"]}, {"site": 5, "place": "added on the terrace, in an fcc hollow", "nearest_atoms": "3 Ru of the terrace at 2.71 to 2.72 Å", "above_the_terrace's_plane_ang": 2.16, "energy_relative_to_that_in_the_terrace_eV": {"r²SCAN+rVV10": 0.18, "PBEsol": 0.18, "RPBE": -0.11}, "neighbours_from_the_guest_ang": ["Ru 0.00 -1.56 -2.22", "Ru -1.36 0.78 -2.22", "Ru 1.36 0.78 -2.22"]}, {"site": 6, "place": "added on the terrace, in an hcp hollow", "nearest_atoms": "3 Ru of the terrace at 2.70 to 2.71 Å", "above_the_terrace's_plane_ang": 2.15, "energy_above_this_place's_lowest_in_the_relaxations_eV": {"PBEsol": 0.01}}], "clean_slab_in_PBEsol": {"work_function_eV": 4.86, "atom_of_the_terrace": {"neighbours_within_3.1_ang": 9, "filled_d_states'_centre_relative_to_the_Fermi_level_eV": -2.71}, "atom_of_the_foot": {"neighbours_within_3.1_ang": 11, "filled_d_states'_centre_relative_to_the_Fermi_level_eV": -3.09}, "atom_of_the_edge": {"neighbours_within_3.1_ang": 7, "filled_d_states'_centre_relative_to_the_Fermi_level_eV": -2.6}}, "bulk_lattices_ang": {"r²SCAN+rVV10": {"a": 2.701, "c": 4.253}, "PBEsol": {"a": 2.687, "c": 4.235}, "RPBE": {"a": 2.728, "c": 4.299}}, "doubts": ["Some of these results are doubtful; see the notes after them."], "notes_on_the_results": {"doubts": ["The single points leave forces of up to 0.44 eV/Å in RPBE, so relaxing further in that method would change the energy more than usual."]}, "run_times": ["r²SCAN+rVV10 fit of a bulk lattice, in VASP (2 atoms): 517 s on 16 vCPUs (AMD EPYC).", "PBEsol fit of a bulk lattice, in VASP (2 atoms): 189 s on 16 vCPUs (AMD EPYC).", "RPBE fit of a bulk lattice, in VASP (2 atoms): 158 s on 16 vCPUs (AMD EPYC).", "PBEsol relaxation of a slab, in VASP, 10 runs (46 to 139 atoms): 730 to 5,475 s each on 32 vCPUs (AMD EPYC, Intel Xeon).", "PBEsol single point of a slab, in VASP, 10 runs (138 to 139 atoms): 1,800 to 4,052 s each on 32 vCPUs (AMD EPYC, Intel Xeon).", "r²SCAN+rVV10 single point of a slab, in VASP, 8 runs (138 to 139 atoms): 3,421 to 5,404 s each on 32 vCPUs (AMD EPYC, Intel Xeon).", "RPBE single point of a slab, in VASP, 8 runs (138 to 139 atoms): 1,348 to 2,392 s each on 32 vCPUs (AMD EPYC, Intel Xeon)."]}